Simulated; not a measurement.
{"material": "P-3m1 Er₂O₂Se(01-11) on C2/c LaNbO₄(010)", "family": "junctions of semiconductors and insulators", "design": {"substrate": "LaNbO4", "film": "Er2O2Se", "fit": 1}, "method": "One abrupt interface between two stoichiometric slabs in vacuum, at 0 K, with the film strained to the substrate. Indices are on the axes of each space group's standard setting. Each crystal was relaxed beforehand in r²SCAN+rVV10 in VASP. The learned potential PET-MAD ranked its faces and endings, and with D3 chose the arrangement, and but for magnetic metals and some other magnets set the film's thinning and inner displacements and each slab's far face, which DFT holds as they are. r²SCAN+rVV10 in our DFT code (PAW, 480 eV, dipole correction) relaxed up to 6 Å on each side of the interface, and the same atoms of each slab alone, for up to three pairs of endings. The values are those of the pair with the highest work of separation less the cost of its two cuts, which is the potential's less what the bare slabs gain in DFT. Band edges are those of the unstrained bulk crystals in HSE06, plus any spin–orbit shift from r²SCAN in VASP, lined up by the atoms' potentials in each slab's middle, and followed to the interface along any field there.", "check_against_measurements": {"summary": "The valence offsets were compared with published measurements on 103 pairs, whatever face was measured, and the conduction offsets on 40, many of them derived from measured gaps. They were 0.91 and 0.93 eV off (root mean square). Half of the valence offsets were within 0.38 eV, but 19 missed by over 1 eV, and the worst by 3.9 eV. Sorted afterwards, those with a face that is said to be made neutral by a partly filled plane, or with a warning of a field, did no better than predicting no change, and those with a gap of over 6 eV were about 1.2 eV off. The work and the dipole are unchecked. About a fifth of the library was added after this comparison: most of its magnets, ordered alloys and semimetals, every crystal of over 24 atoms, and those with Pr, Nd or a noble gas.", "properties": {"valence offset": {"bar": "missed, with a mean error in a change of 0.92 eV, against a bar of 0.35 and 1.76 for predicting no change", "least_change_taken_as_resolved": "0.95 eV"}, "conduction offset": {"bar": "missed, with a mean error in a change of 0.70 eV, against a bar of 0.35 and 1.42 for predicting no change", "least_change_taken_as_resolved": "0.95 eV"}}}, "known_limit": "Where our DFT code holds a lanthanide's 4f shell in the core, it uses pslibrary's PAW files with an added f projector. That projector was set by agreement with VASP, so a repeat in VASP isn't wholly independent. Our DFT code often warns that a k-mesh, which is shifted off Γ, lacks the crystal's symmetry. For 107 bulk crystals with that warning, the HSE06 gaps were within 0.1 eV of VASP's. Its effect on the slabs is untested.", "warnings": ["The 4f electrons of Er are held in the core, as for a trivalent atom, by pslibrary's PAW files with an added f projector that was set by agreement with VASP.", "Nothing tests how far the two crystals would react in time, or whether this interface could be grown. Other faces, endings or oxygen contents can give very different values."], "substrate": {"formula": "LaNbO4", "space_group": "C2/c", "lattice_lengths_A": [7.321, 11.467, 5.193], "face": "(010)", "cells_in_the_ending": 1, "outer_planes_before_relaxing": "O₂, La at 0.9 Å, Nb at 1.2 Å, O₂ at 2.0 Å", "on_the_relaxed_bare_face": "each element's outermost atom lies at a depth of 0.0 Å for O, 0.9 Å for La and 1.1 Å for Nb", "hse06_gap_eV": 5.26, "r2scan_rvv10_gap_without_spin_orbit_coupling_eV": 4.21, "spin_orbit_coupling_included": true, "bare_ionisation_energy_eV": 7.89, "bare_electron_affinity_eV": 2.62}, "film": {"formula": "Er2O2Se", "space_group": "P-3m1", "lattice_lengths_A": [3.767, 3.767, 6.712], "face": "(01-11)", "cells_in_the_ending": 1, "outer_planes_before_relaxing": "O, Er₂Se at 0.9 Å, O at 1.7 Å, O at 2.9 Å", "on_the_relaxed_bare_face": "each element's outermost atom lies at a depth of 0.0 Å for O, 0.4 Å for Se and 0.5 Å for Er", "note": "The lattice lengths are the unstrained crystal's, and the bare levels the strained film's.", "hse06_gap_eV": 2.97, "r2scan_rvv10_gap_without_spin_orbit_coupling_eV": 2.5, "spin_orbit_coupling_included": true, "bare_ionisation_energy_eV": 5.26, "bare_electron_affinity_eV": 2.29}, "fit": "3 cells of Er₂O₂Se(01-11) on 3 of LaNbO₄(010), with [1-213] along [102], in 86.3 Å² and 249 atoms; the film is strained by +3.2% and −0.9% in the plane and −0.7% along its normal", "values": {"valence_offset_eV": 2.96, "conduction_offset_eV": 0.67, "work_of_separation_J_per_m2": 1.09, "shortest_distance_across_A": 2.27, "interface_dipole_eV": 0.34, "alignment": "staggered (type II), with the lower conduction edge in LaNbO₄ and the higher valence edge in Er₂O₂Se"}, "standard_errors": {}, "definitions": {"valence_offset_eV": "The film's valence edge less the substrate's.", "conduction_offset_eV": "The film's conduction edge less the substrate's.", "work_of_separation_J_per_m2": "The energy to part the interface into two relaxed slabs, with the film still strained.", "shortest_distance_across_A": "The shortest distance between an atom of the substrate and one of the film.", "interface_dipole_eV": "How far joining raises the film's levels against the substrate's, from where a common vacuum level puts them."}, "search": ["the learned potential PET-MAD, with D3's dispersion, relaxed 32 placings, and has a work of separation of 1.04 J/m² for this one", "LaNbO₄ ends, before relaxing and in one cell of its face, in O₂, La at 0.9 Å, Nb at 1.2 Å, O₂ at 2.0 Å", "Er₂O₂Se ends, before relaxing and in one cell of its face, in O, Er₂Se at 0.9 Å, O at 1.7 Å, O at 2.9 Å", "the potential has no spin, and was given Y in place of Er"], "other_endings": [], "bonding": "shortest distance across 2.27 Å (Er–O, the film's atom first); contacts within 1.17 times their covalent radii and 0.7 Å of both atoms' shortest: Er–O 7.0 per nm² at 2.27–2.56 Å, O–La 2.3 per nm² at 2.40–2.62 Å, Se–La 1.2 per nm² at 2.96 Å, Se–Nb 1.2 per nm² at 3.05 Å", "structure": {"cell_A": [[5.601, 5.542, 0.0], [-9.977, 5.542, 0.0], [0.0, 0.0, 56.0]], "symbols": "O O La Nb O O O O Nb La O O O O La Nb O O O O Nb La O O O O La Nb O O O O Nb La O O O O La Nb O O O O Nb La O O O O La Nb O O O O Nb La O O O O La Nb O O O O Nb La O O O O La Nb O O O O Nb La O O O O La Nb O O O O Nb La O O O O La Nb O O O O Nb La O O O O La Nb O O O O Nb La O O O O La Nb O O O O Nb La O O O O La Nb O O O O Nb La O O O Er Se Er O O Er Se Er O O Er Se Er O O Er Se Er O O Er Se Er O O Er Se Er O O Er Se Er O O Er Se Er O O Er Se Er O O Er Se Er O O Er Se Er O O Er Se Er O O Er Se Er O O Er Se Er O O Er Se Er O O Er Se Er O O Er Se Er O O Er Se Er O O Er Se Er O O Er Se Er O O Er Se Er O", "substrate_atoms": 144, "positions_from_the_learned_potential_A": [[-5.12, 4.47, 6.75], [-1.85, 6.63, 6.75], [-3.28, 8.32, 7.63], [-0.89, 5.55, 7.86], [-7.32, 4.28, 8.65], [0.36, 6.81, 8.65], [-2.32, 6.88, 9.46], [-4.24, 9.75, 9.47], [-8.68, 5.54, 10.22], [-0.68, 8.32, 10.55], [-4.67, 6.36, 11.39], [-7.5, 4.72, 11.39], [-2.11, 7.48, 12.43], [-4.46, 9.14, 12.43], [-0.89, 5.54, 13.3], [-3.28, 8.31, 13.6], [-4.42, 7.0, 14.42], [-2.15, 9.62, 14.42], [-5.15, 4.08, 15.16], [-1.82, 7.0, 15.16], [-0.69, 8.31, 15.97], [-8.68, 5.54, 16.27], [-1.86, 9.14, 17.14], [0.49, 7.48, 17.14], [-4.91, 4.71, 18.17], [-2.07, 6.37, 18.17], [-3.28, 8.31, 19.03], [-0.89, 5.54, 19.33], [-7.22, 4.23, 20.15], [0.24, 6.85, 20.15], [-2.35, 6.85, 20.89], [-4.21, 9.77, 20.89], [-8.68, 5.54, 21.71], [-0.69, 8.31, 22.01], [-4.66, 6.37, 22.87], [-7.5, 4.71, 22.87], [-2.13, 7.5, 23.87], [-4.47, 9.13, 23.9], [-0.88, 5.55, 24.72], [-3.28, 8.33, 25.08], [-4.51, 7.04, 25.94], [-2.1, 9.64, 25.82], [-5.16, 4.06, 26.79], [-1.91, 7.02, 26.49], [-0.78, 8.27, 27.44], [-8.75, 5.55, 27.71], [-2.15, 8.97, 28.46], [0.21, 7.12, 28.48], [-4.71, 10.01, 6.75], [-7.04, 6.63, 6.75], [1.5, 2.78, 7.63], [-6.08, 5.55, 7.86], [3.06, 4.28, 8.65], [-4.84, 6.81, 8.65], [-7.51, 6.88, 9.46], [0.54, 4.21, 9.47], [1.71, 5.54, 10.22], [-5.88, 8.32, 10.55], [0.11, 0.82, 11.39], [2.89, 4.72, 11.39], [-7.3, 7.48, 12.43], [0.33, 3.6, 12.43], [-6.08, 5.54, 13.3], [1.5, 2.77, 13.6], [0.37, 1.46, 14.42], [2.64, 4.08, 14.42], [-4.74, 9.62, 15.16], [-7.01, 7.0, 15.16], [-5.88, 8.31, 15.97], [1.71, 5.54, 16.27], [2.92, 3.6, 17.14], [-4.7, 7.48, 17.14], [-4.5, 10.25, 18.17], [-7.26, 6.37, 18.17], [1.5, 2.77, 19.03], [-6.08, 5.54, 19.33], [3.17, 4.23, 20.15], [-4.95, 6.85, 20.15], [-7.54, 6.85, 20.89], [0.57, 4.23, 20.89], [1.71, 5.54, 21.71], [-5.88, 8.31, 22.01], [0.12, 0.83, 22.87], [2.88, 4.71, 22.87], [-7.3, 7.46, 23.9], [0.34, 3.59, 23.88], [-6.08, 5.54, 24.76], [1.49, 2.75, 25.06], [0.29, 1.46, 25.84], [2.73, 4.01, 25.87], [-4.59, 9.53, 26.58], [-7.2, 7.04, 26.59], [-5.86, 8.22, 27.33], [1.76, 5.48, 27.69], [3.48, 3.95, 28.5], [-5.29, 6.96, 28.58], [0.07, 4.47, 6.75], [3.34, 6.63, 6.75], [-3.69, 2.78, 7.63], [4.3, 5.55, 7.86], [-2.13, 4.28, 8.65], [-0.05, 1.27, 8.65], [2.87, 6.88, 9.46], [-4.65, 4.21, 9.47], [-3.49, 5.54, 10.22], [-1.09, 2.77, 10.55], [0.52, 6.36, 11.39], [-2.31, 4.72, 11.39], [-2.51, 1.94, 12.43], [-4.87, 3.6, 12.43], [4.3, 5.54, 13.3], [-3.69, 2.77, 13.6], [0.78, 7.0, 14.42], [-2.56, 4.08, 14.42], [0.04, 4.08, 15.16], [-2.23, 1.46, 15.16], [-1.09, 2.77, 15.97], [-3.49, 5.54, 16.27], [-2.27, 3.6, 17.14], [0.08, 1.94, 17.14], [0.29, 4.71, 18.17], [3.13, 6.37, 18.17], [-3.69, 2.77, 19.03], [4.3, 5.54, 19.33], [-2.02, 4.23, 20.15], [-0.16, 1.31, 20.15], [2.84, 6.85, 20.89], [-4.62, 4.23, 20.89], [-3.49, 5.54, 21.71], [-1.09, 2.77, 22.01], [0.53, 6.37, 22.87], [-2.31, 4.71, 22.87], [-2.49, 1.96, 23.96], [-4.87, 3.6, 23.96], [4.3, 5.53, 24.74], [-3.68, 2.77, 25.11], [0.78, 6.99, 25.84], [-2.55, 4.12, 25.93], [0.12, 4.1, 26.52], [-2.26, 1.53, 26.72], [-1.09, 2.89, 27.41], [-3.42, 5.63, 27.76], [-2.02, 3.92, 28.62], [0.16, 2.14, 28.55], [1.64, 4.71, 49.25], [-0.52, 4.78, 48.66], [-0.14, 1.84, 48.78], [2.63, 6.41, 48.3], [0.5, 6.51, 47.56], [-0.85, 4.33, 46.47], [0.31, 2.55, 45.75], [-2.54, 1.56, 45.54], [0.19, 6.08, 45.41], [1.36, 4.29, 44.71], [0.03, 2.19, 43.45], [-2.13, 2.27, 42.73], [0.62, 6.79, 42.6], [1.1, 3.92, 42.48], [-1.06, 4.0, 41.76], [-2.38, 1.88, 40.53], [1.05, 7.5, 39.81], [1.53, 4.63, 39.69], [-1.31, 3.61, 39.56], [-0.15, 1.84, 38.84], [0.8, 7.11, 37.62], [1.96, 5.34, 36.9], [-0.88, 4.32, 36.77], [-0.4, 1.45, 36.65], [-2.57, 1.53, 35.93], [1.69, 4.97, 34.68], [-0.45, 5.02, 33.95], [-0.01, 2.16, 33.75], [2.74, 6.71, 33.66], [0.55, 6.79, 32.91], [-0.77, 4.63, 31.75], [0.38, 2.88, 30.83], [-8.89, 5.63, 30.7], [0.13, 6.42, 30.69], [1.28, 4.72, 29.91], [-1.69, 6.55, 49.25], [-3.85, 6.63, 48.66], [-3.46, 3.69, 48.78], [-0.7, 8.26, 48.3], [-2.83, 8.35, 47.56], [-4.18, 6.18, 46.47], [-3.02, 4.39, 45.75], [-5.87, 3.41, 45.54], [-3.14, 7.92, 45.41], [-1.97, 6.13, 44.71], [-3.29, 4.04, 43.45], [-5.46, 4.12, 42.73], [-2.7, 8.64, 42.6], [-2.22, 5.77, 42.48], [-4.39, 5.85, 41.76], [-5.71, 3.73, 40.53], [-2.27, 9.35, 39.81], [-1.79, 6.48, 39.69], [-4.64, 5.46, 39.56], [-3.48, 3.69, 38.84], [-2.52, 8.96, 37.62], [-1.36, 7.19, 36.9], [-4.21, 6.17, 36.77], [-3.73, 3.3, 36.65], [-5.89, 3.37, 35.93], [-1.6, 6.81, 34.69], [-3.75, 6.89, 33.97], [-3.3, 4.01, 33.86], [-0.54, 8.58, 33.68], [-2.66, 8.65, 32.96], [-3.95, 6.41, 31.84], [-2.86, 4.62, 31.09], [-2.51, 1.76, 30.7], [-2.92, 8.27, 30.74], [-2.12, 6.36, 29.89], [-5.01, 8.4, 49.25], [2.81, 2.93, 48.66], [-6.79, 5.53, 48.78], [-4.03, 10.11, 48.3], [3.82, 4.66, 47.56], [2.48, 2.48, 46.47], [-6.34, 6.24, 45.75], [-9.19, 5.25, 45.54], [3.52, 4.23, 45.41], [-5.3, 7.98, 44.71], [-6.62, 5.89, 43.45], [-8.78, 5.96, 42.73], [3.95, 4.94, 42.6], [-5.55, 7.62, 42.48], [-7.71, 7.69, 41.76], [-9.03, 5.57, 40.53], [4.38, 5.65, 39.81], [-5.12, 8.33, 39.69], [-7.96, 7.31, 39.56], [-6.8, 5.53, 38.84], [4.13, 5.26, 37.62], [-4.69, 9.03, 36.9], [2.44, 2.47, 36.77], [-7.05, 5.15, 36.65], [-9.22, 5.22, 35.93], [-4.94, 8.66, 34.67], [2.84, 3.19, 33.93], [-6.63, 5.9, 33.79], [-3.91, 10.4, 33.65], [3.9, 4.94, 32.98], [2.45, 2.85, 31.7], [-6.04, 6.69, 31.05], [-5.62, 3.83, 30.71], [3.54, 4.54, 30.77], [-5.0, 8.54, 30.72]], "relaxed_positions_A": [[-5.12, 4.47, 6.75], [-1.85, 6.63, 6.75], [-3.28, 8.32, 7.63], [-0.89, 5.55, 7.86], [-7.32, 4.28, 8.65], [0.36, 6.81, 8.65], [-2.32, 6.88, 9.46], [-4.24, 9.75, 9.47], [-8.68, 5.54, 10.22], [-0.68, 8.32, 10.55], [-4.67, 6.36, 11.39], [-7.5, 4.72, 11.39], [-2.11, 7.48, 12.43], [-4.46, 9.14, 12.43], [-0.89, 5.54, 13.3], [-3.28, 8.31, 13.6], [-4.42, 7.0, 14.42], [-2.15, 9.62, 14.42], [-5.15, 4.08, 15.16], [-1.82, 7.0, 15.16], [-0.69, 8.31, 15.97], [-8.68, 5.54, 16.27], [-1.86, 9.14, 17.14], [0.49, 7.48, 17.14], [-4.91, 4.71, 18.17], [-2.07, 6.37, 18.17], [-3.28, 8.31, 19.03], [-0.89, 5.54, 19.33], [-7.22, 4.23, 20.15], [0.24, 6.85, 20.15], [-2.35, 6.85, 20.89], [-4.21, 9.77, 20.89], [-8.68, 5.54, 21.71], [-0.69, 8.31, 22.01], [-4.66, 6.37, 22.87], [-7.5, 4.71, 22.87], [-2.13, 7.5, 23.89], [-4.45, 9.13, 23.9], [-0.88, 5.57, 24.76], [-3.26, 8.36, 25.1], [-4.5, 7.06, 25.97], [-2.13, 9.69, 25.84], [-5.21, 4.03, 26.84], [-1.87, 7.07, 26.53], [-0.82, 8.32, 27.62], [-8.79, 5.57, 27.73], [-2.36, 8.92, 28.48], [0.18, 7.0, 28.45], [-4.71, 10.01, 6.75], [-7.04, 6.63, 6.75], [1.5, 2.78, 7.63], [-6.08, 5.55, 7.86], [3.06, 4.28, 8.65], [-4.84, 6.81, 8.65], [-7.51, 6.88, 9.46], [0.54, 4.21, 9.47], [1.71, 5.54, 10.22], [-5.88, 8.32, 10.55], [0.11, 0.82, 11.39], [2.89, 4.72, 11.39], [-7.3, 7.48, 12.43], [0.33, 3.6, 12.43], [-6.08, 5.54, 13.3], [1.5, 2.77, 13.6], [0.37, 1.46, 14.42], [2.64, 4.08, 14.42], [-4.74, 9.62, 15.16], [-7.01, 7.0, 15.16], [-5.88, 8.31, 15.97], [1.71, 5.54, 16.27], [2.92, 3.6, 17.14], [-4.7, 7.48, 17.14], [-4.5, 10.25, 18.17], [-7.26, 6.37, 18.17], [1.5, 2.77, 19.03], [-6.08, 5.54, 19.33], [3.17, 4.23, 20.15], [-4.95, 6.85, 20.15], [-7.54, 6.85, 20.89], [0.57, 4.23, 20.89], [1.71, 5.54, 21.71], [-5.88, 8.31, 22.01], [0.12, 0.83, 22.87], [2.88, 4.71, 22.87], [-7.3, 7.46, 23.92], [0.36, 3.61, 23.88], [-6.08, 5.54, 24.8], [1.49, 2.75, 25.08], [0.32, 1.45, 25.84], [2.75, 3.99, 25.91], [-4.6, 9.57, 26.57], [-7.17, 7.03, 26.67], [-5.83, 8.25, 27.34], [1.8, 5.47, 27.71], [3.54, 3.96, 28.56], [-5.19, 7.07, 28.66], [0.07, 4.47, 6.75], [3.34, 6.63, 6.75], [-3.69, 2.78, 7.63], [4.3, 5.55, 7.86], [-2.13, 4.28, 8.65], [-0.05, 1.27, 8.65], [2.87, 6.88, 9.46], [-4.65, 4.21, 9.47], [-3.49, 5.54, 10.22], [-1.09, 2.77, 10.55], [0.52, 6.36, 11.39], [-2.31, 4.72, 11.39], [-2.51, 1.94, 12.43], [-4.87, 3.6, 12.43], [4.3, 5.54, 13.3], [-3.69, 2.77, 13.6], [0.78, 7.0, 14.42], [-2.56, 4.08, 14.42], [0.04, 4.08, 15.16], [-2.23, 1.46, 15.16], [-1.09, 2.77, 15.97], [-3.49, 5.54, 16.27], [-2.27, 3.6, 17.14], [0.08, 1.94, 17.14], [0.29, 4.71, 18.17], [3.13, 6.37, 18.17], [-3.69, 2.77, 19.03], [4.3, 5.54, 19.33], [-2.02, 4.23, 20.15], [-0.16, 1.31, 20.15], [2.84, 6.85, 20.89], [-4.62, 4.23, 20.89], [-3.49, 5.54, 21.71], [-1.09, 2.77, 22.01], [0.53, 6.37, 22.87], [-2.31, 4.71, 22.87], [-2.46, 1.97, 23.94], [-4.87, 3.6, 23.98], [4.31, 5.53, 24.76], [-3.67, 2.75, 25.1], [0.9, 6.9, 25.79], [-2.56, 4.11, 25.97], [0.13, 4.1, 26.53], [-2.21, 1.53, 26.74], [-1.1, 2.93, 27.45], [-3.43, 5.65, 27.77], [-2.02, 3.96, 28.67], [0.15, 2.18, 28.59], [1.59, 4.68, 49.07], [-0.57, 4.76, 48.48], [-0.18, 1.82, 48.59], [2.58, 6.39, 48.11], [0.45, 6.48, 47.38], [-0.9, 4.31, 46.29], [0.26, 2.52, 45.56], [-2.59, 1.53, 45.36], [0.14, 6.05, 45.22], [1.31, 4.26, 44.53], [-0.02, 2.17, 43.26], [-2.18, 2.24, 42.54], [0.57, 6.77, 42.42], [1.05, 3.9, 42.29], [-1.11, 3.97, 41.57], [-2.43, 1.85, 40.35], [1.01, 7.47, 39.63], [1.48, 4.61, 39.5], [-1.36, 3.59, 39.38], [-0.2, 1.81, 38.66], [0.75, 7.08, 37.43], [1.92, 5.31, 36.71], [-0.93, 4.29, 36.59], [-0.45, 1.43, 36.46], [-2.62, 1.5, 35.74], [1.63, 4.95, 34.53], [-0.49, 5.01, 33.83], [-0.06, 2.13, 33.64], [2.68, 6.69, 33.54], [0.49, 6.79, 32.81], [-0.79, 4.61, 31.68], [0.36, 2.86, 30.81], [-8.92, 5.61, 30.69], [0.09, 6.37, 30.63], [1.26, 4.69, 29.91], [-1.74, 6.53, 49.07], [-3.89, 6.6, 48.48], [-3.51, 3.66, 48.59], [-0.75, 8.24, 48.11], [-2.88, 8.33, 47.38], [-4.23, 6.15, 46.29], [-3.07, 4.37, 45.56], [-5.91, 3.38, 45.36], [-3.18, 7.9, 45.22], [-2.02, 6.11, 44.53], [-3.34, 4.01, 43.26], [-5.51, 4.09, 42.54], [-2.75, 8.61, 42.42], [-2.27, 5.74, 42.29], [-4.44, 5.82, 41.57], [-5.76, 3.7, 40.35], [-2.32, 9.32, 39.63], [-1.84, 6.45, 39.5], [-4.69, 5.43, 39.38], [-3.53, 3.66, 38.66], [-2.57, 8.93, 37.43], [-1.41, 7.16, 36.71], [-4.26, 6.14, 36.59], [-3.78, 3.27, 36.46], [-5.94, 3.35, 35.74], [-1.65, 6.78, 34.55], [-3.78, 6.87, 33.83], [-3.37, 3.97, 33.7], [-0.59, 8.54, 33.58], [-2.67, 8.62, 32.85], [-3.98, 6.37, 31.73], [-2.86, 4.61, 31.0], [-2.56, 1.73, 30.63], [-3.01, 8.24, 30.68], [-2.09, 6.38, 29.9], [-5.06, 8.38, 49.07], [2.76, 2.91, 48.48], [-6.84, 5.51, 48.59], [-4.07, 10.08, 48.11], [3.77, 4.64, 47.38], [2.43, 2.46, 46.29], [-6.39, 6.22, 45.56], [-9.24, 5.23, 45.36], [3.47, 4.21, 45.22], [-5.35, 7.96, 44.53], [-6.67, 5.86, 43.26], [-8.83, 5.94, 42.54], [3.9, 4.92, 42.42], [-5.6, 7.59, 42.29], [-7.76, 7.67, 41.57], [-9.08, 5.55, 40.35], [4.33, 5.63, 39.63], [-5.17, 8.3, 39.5], [-8.01, 7.28, 39.38], [-6.85, 5.51, 38.66], [4.08, 5.24, 37.43], [-4.74, 9.01, 36.71], [2.39, 2.45, 36.59], [-7.1, 5.12, 36.46], [-9.27, 5.2, 35.74], [-4.97, 8.63, 34.52], [2.81, 3.17, 33.82], [-6.66, 5.86, 33.65], [-3.97, 10.35, 33.52], [3.85, 4.94, 32.93], [2.39, 2.84, 31.65], [-6.06, 6.69, 31.01], [-5.59, 3.89, 30.34], [3.47, 4.52, 30.77], [-5.06, 8.56, 30.91]], "largest_force_eV_per_A": 0.057}, "run_times": ["structure search with the learned potential PET-MAD and D3 (249 atoms): 472 s on 16 vCPUs (AMD EPYC).", "r²SCAN+rVV10 potentials and edges of a bulk crystal in our DFT code, 2 runs (5 to 12 atoms): 4 to 7 s each on 16 vCPUs (AMD EPYC).", "HSE06 band edges of a bulk crystal in our DFT code (12 atoms): 18 s on 16 vCPUs (Intel Xeon).", "HSE06 band edges of a bulk crystal in our DFT code (5 atoms): 28 s on 16 vCPUs (AMD EPYC).", "r²SCAN+rVV10 relaxation of a slab in our DFT code, 3 runs (105 to 249 atoms): 150 to 1,271 s each on 16 vCPUs (AMD EPYC, Intel Xeon).", "r²SCAN+rVV10 single point of a slab in our DFT code, 3 runs (105 to 249 atoms): 109 to 919 s each on 16 vCPUs (Intel Xeon)."]}